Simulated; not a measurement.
{"interface": "coincidence interface of Ru(0001) with bcc Ta(110)", "series": ["Clean interfaces of Ru(0001) with liners and caps", "Clean interfaces of conductors with bcc Ta(110)"], "method": "Plane-wave PAW r²SCAN in our DFT code, at 0 K, with a smooth cutoff centred on 450 eV. The cell is a superlattice of 124 atoms and 76 Å², with no vacuum. The wire, Ru, has its own lattice, and its partner is strained to fit. The atoms and the period were relaxed with 3×3 k-points in the plane and 0.25 eV of Gaussian smearing. The works are from single points with 5×4 k-points and 0.2 eV, extrapolated to no smearing, each with a search for lower electronic states, magnetic ones included. The superlattice's k-points are staggered along z on purpose, for which our DFT code can warn of an asymmetric mesh. A parted cell has 13 Å of vacuum and a dipole correction, and was shaken and relaxed, with the atoms at the superlattice's second interface held. No reconstruction of a bare face was searched for. r²SCAN+rVV10, PBEsol and RPBE are single points on those structures, scaled to their own volumes of Ru.", "search": "The learned potentials PET-MAD-XS and PET-MAD proposed forms of a slab, in two independent searches. They made 80 relaxations and 96 short anneals, over translations of one crystal and over the number of Ru atoms at the interface. DFT's low forms then had 4 anneals of 20 ps on another learned potential. The orientation and the partner's termination were chosen, and not searched. The interface was kept sharp, so mixing and reaction weren't tried. r²SCAN relaxed 5 of the forms. The lowest (on the finer mesh, where several were close), or a more symmetric one within 0.03 eV of it, was closed into the superlattice, whose second interface is as cut. That was relaxed again when shaken, and with the potential's likeliest vacancies and extra Ru atoms. Nothing there was over 0.05 eV lower.", "known_errors": "On the same structures of nine interfaces with small repeats and no magnetic metal, two of them with compound wires, VASP's r²SCAN (with rVV10 for one), on other k-points, gave works of separation within 0.05 J/m², and within 1.4%, of our DFT code's. In 12 interfaces with elemental wires that were drawn at random, and in five on SiO2, further anneals of twice the length, from another seed, found no form over 0.05 eV lower. No conductor's thickness was tested. A real liner is often amorphous, off its formula, oxidised or mixed with the wire, and a small cell has no widely spaced misfit dislocations.", "lab_check": "This sort missed its lab check, of works of adhesion. Differences between pairs were off by 1.35 J/m², or 143% of their measured size. Ours was the weakest of the one to three interfaces that we calculated for a pair. Those are at 0 K, and their bare faces can be far more reactive than real ones, while most measurements were made hot.", "works": {"about": "The work of adhesion parts the two materials, and leaves a perfect face of Ru. It's also the work of separation. The last work parts the wire itself, and leaves its 12 nearest atoms in the cell on the partner, in the nearest minimum.", "work_of_adhesion_J_m2": {"r²SCAN": 5.22, "r²SCAN+rVV10": 5.92, "PBEsol": 5.36, "RPBE": 4.46}, "work_of_parting_within_the_wire_J_m2": {"r²SCAN": 4.83, "r²SCAN+rVV10": 5.63, "PBEsol": 5.26, "RPBE": 4.03}, "weaker_cut_by_the_works_of_separation_and_of_parting": {"within the wire": ["r²SCAN", "r²SCAN+rVV10", "PBEsol", "RPBE"]}}, "r²SCAN": {"surface_cells_of_wire_and_partner": [6, 5], "angle_between_their_shortest_lattice_vectors_deg": 19.5, "wire_strain_percent": 0, "partner_principal_strains_percent": [0.2, -1.8], "wire_thickness_A": 15.1, "partner_thickness_A": 9.4, "wire_atoms_in_a_full_layer": 12, "wire_atoms_added_at_the_interface": 0, "wires_outer_layers": [{"atoms": 12, "spacing_from_the_partners_first_layer_A": 2.3}], "pairs_across_the_interface": {"Ru-Ta": {"shortest_A": 2.49, "within_3.79_A": {"pairs_per_nm2": 57.9, "mean_A": 3.06}}}, "layers": {"the wire's first layer": {"Ru": {"atoms": 12, "bader_charge_e": -0.32, "range_of_heights_A": 0.02}}, "the partner's first layer": {"Ta": {"atoms": 10, "bader_charge_e": 0.36, "range_of_heights_A": 0.03}}, "the wire's middle": {"Ru": {"atoms": 12, "bader_charge_e": -0.01}}, "the partner's middle": {"Ta": {"atoms": 20, "bader_charge_e": 0.02}}}, "work_functions_of_the_bare_faces_eV": {"wire": 5.0, "partner, as strained": 4.87}, "with_more_or_fewer_of_the_wires_atoms": {"about": "These are on the relaxations' mesh, with atoms taken from or given to bulk Ru. The search's slabs have only about 8 Å of the wire, with a free face, and could slide and rebuild. The defects began in the wire's first two layers, and were relaxed with the period and the second interface held, so the two can differ.", "lowest_slab_found_by_atoms_added_eV": {"0": 0.0, "+1": 4.01}}}, "structure": {"about": "The superlattice's repeat, relaxed in r²SCAN, in Å. The interface is at z = 12.22, with the wire below it, and x is the wire's [2-1-10].", "cell": [[5.408, 0.0, 0.0], [1.352, 7.026, 0.0], [-0.544, -0.341, 24.447]], "atoms": ["Ru 2.048 3.503 0.414", "Ru 3.411 5.871 0.421", "Ru 4.744 3.524 0.423", "Ru 6.129 5.838 0.428", "Ru 0.720 1.185 0.429", "Ru 3.444 1.163 0.444", "Ru 2.069 5.070 2.529", "Ru 4.765 5.076 2.530", "Ru 3.412 2.733 2.532", "Ru 0.704 2.743 2.535", "Ru 2.069 0.394 2.535", "Ru 4.776 0.385 2.537", "Ru 0.716 1.175 4.674", "Ru 3.419 1.174 4.676", "Ru 3.420 5.857 4.677", "Ru 6.127 5.858 4.679", "Ru 4.770 3.515 4.682", "Ru 2.066 3.516 4.682", "Ru 4.778 5.068 6.819", "Ru 4.761 0.398 6.820", "Ru 2.061 0.388 6.822", "Ru 2.071 5.077 6.824", "Ru 0.714 2.732 6.828", "Ru 3.413 2.737 6.830", "Ru 3.453 5.844 8.914", "Ru 6.128 5.866 8.928", "Ru 0.701 1.165 8.931", "Ru 3.389 1.182 8.932", "Ru 2.058 3.530 8.935", "Ru 4.772 3.505 8.939", "Ru 4.690 0.465 11.064", "Ru 2.111 5.144 11.065", "Ru 2.011 0.336 11.068", "Ru 0.744 2.669 11.082", "Ru 4.892 5.006 11.086", "Ru 3.371 2.779 11.086", "Ta 4.767 2.726 13.356", "Ta 1.757 4.080 13.361", "Ta 2.383 1.338 13.372", "Ta -0.038 -0.145 13.385", "Ta 4.128 5.570 13.385", "Ta 3.285 3.409 15.730", "Ta 0.839 2.027 15.731", "Ta 2.725 6.230 15.735", "Ta 3.835 0.598 15.747", "Ta 5.694 4.825 15.748", "Ta 4.780 2.706 18.047", "Ta -0.122 -0.095 18.066", "Ta 4.223 5.506 18.070", "Ta 1.777 4.123 18.070", "Ta 2.331 1.308 18.072", "Ta 0.920 1.965 20.402", "Ta 2.697 6.161 20.430", "Ta 3.737 0.648 20.432", "Ta 3.326 3.420 20.443", "Ta 5.686 4.830 20.449", "Ru 0.065 2.445 22.696", "Ru 1.563 4.677 22.712", "Ru 4.191 4.785 22.729", "Ru 2.823 2.344 22.735", "Ru 1.562 0.135 22.736", "Ru 4.323 -0.021 22.759"]}, "run_times": ["search for the interface's forms with the learned potentials PET-MAD-XS and PET-MAD, 2 runs (88 atoms): 480 to 630 s each on 16 vCPUs (AMD EPYC).", "r²SCAN relaxation of a bulk crystal, in our DFT code, 2 runs (2 atoms): 9 to 10 s each on 8 vCPUs (AMD EPYC).", "r²SCAN relaxation, in our DFT code, 4 runs (88 to 89 atoms): 155 to 704 s each on 16 vCPUs (AMD EPYC).", "anneals by molecular dynamics, and relaxations with a learned potential, and not DFT (88 atoms): 327 s on one shared H100.", "r²SCAN relaxation, in our DFT code, 11 runs (88 to 125 atoms): 11 to 27 s each on one H200.", "search for the second interface's translation with the learned potential PET-MAD (124 atoms): 66 s on 8 vCPUs (Intel Xeon).", "search for vacancies and extra atoms with the learned potential PET-MAD (124 atoms): 205 s on 16 vCPUs (AMD EPYC).", "r²SCAN single point, in our DFT code, 3 runs (124 atoms): 47 to 76 s each on one H200.", "r²SCAN+rVV10 relaxation of a bulk crystal, in our DFT code (2 atoms): 10 s on 8 vCPUs (AMD EPYC).", "r²SCAN+rVV10 single point, in our DFT code, 3 runs (124 atoms): 51 to 74 s each on one H200.", "PBEsol relaxation of a bulk crystal, in our DFT code (2 atoms): 8 s on 8 vCPUs (AMD EPYC).", "PBEsol single point, in our DFT code, 3 runs (124 atoms): 32 to 40 s each on one H200.", "RPBE relaxation of a bulk crystal, in our DFT code (2 atoms): 10 s on 8 vCPUs (AMD EPYC).", "RPBE single point, in our DFT code, 3 runs (124 atoms): 29 to 47 s each on one H200."]}